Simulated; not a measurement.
{"formula": "Zr6OsCl15", "space_group": "Im-3m", "property": "a calculation that gave no result", "of": {"calculation": "magnetocrystalline anisotropy", "settings": {"functional": "r2SCAN", "self-consistent": false}}, "method": {"name": "magnetocrystalline anisotropy, for the crystal as relaxed in r²SCAN+rVV10", "program": "dft"}, "notes": ["The remaining notes are on the crystal's structure and ground state.", "Without a U, r²SCAN+rVV10 can turn an insulating oxide or halide with moments into a metal.", "r²SCAN+rVV10 can give a metal moments that are too large, or that the real one lacks, and can choose the wrong order."], "caution": "The crystal's structure or ground state is in some doubt; see the notes after the results.", "structure": {"cell": {"a": 10.304}, "sites": [["Zr", "12e", 0.2467, 0, 0], ["Os", "2a", 0, 0, 0], ["Cl", "6b", 0, 0.5, 0.5], ["Cl", "24h", 0, 0.2491, 0.2491]], "relaxed_in": "r²SCAN+rVV10", "starting_structure": "a guess, made by putting other elements into another crystal's structure, and relaxing or resizing it with learned potentials"}, "ground_state": {"method": "r²SCAN+rVV10", "program": "dft", "energy_above_hull_meV_per_atom": 4, "magnetic_order": "ferromagnetic", "kind_of_order_is_decided_in_this_method": false}, "notes_on_the_results": {"notes": ["No orbital moments are given, since the spins' response to spin–orbit coupling could not be solved. By its cubic symmetry the crystal has no anisotropy of second order.", "The remaining notes are on the crystal's structure and ground state.", "The magnetic order is undecided, since the lowest states are too close to rank with confidence.", "The ground state's Fermi level lies about 0.2 eV below a gap of about 1.1 eV, with 1 hole between them for every 22 atoms."]}, "run_times": {"this_calculation": ["r²SCAN single point with force-theorem magnetic anisotropy, stopped by an error (22 atoms, 5×5×5 k-mesh, spin-polarised): 47 s on 16 vCPUs (AMD EPYC)."]}}